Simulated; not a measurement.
{"series": "Paramagnetic pairs with F on a site of O in rutile TiO₂, at the charge +1", "what_changes": "its partner (a small v is a vacancy)", "about": "These values are gathered from the members' own records, and the series may have further members that aren't given here. A pair of members is compared in the methods that have both. The methods disagree on it if two put it in opposite orders, each by more than any stated margin, and it's otherwise too close to tell if one is within that margin. Signs are counted likewise. A percentage is null where the mean size is within the margin. Agreement between methods doesn't show that they're right.", "quantities": [{"quantity": "the principal hyperfine coupling of ¹⁷O, for the shell and along the axis where it's largest in HSE06, in MHz", "methods_and_checks": ["These are calculated by DFT in VASP, in HSE06, a dielectric-dependent PBE0, r²SCAN and PBEsol, all at HSE06's static structure, with no spin–orbit coupling. Even in the hybrids, a small isotropic part can be off by tens of per cent or more for that reason, as each record's tests on radicals show. Each cell has one k-point. For the same spin density a coupling goes as 1/S. Against measured couplings, HSE06's median error in size was 7% for nuclei other than transition-metal guests' own, which passed our check, and 39% for those, which missed it: d³ and d⁵ ions were too small, and the d⁷ and d⁸ ions of Co, Ni and Cu too large."], "members": [{"member": "Al_Ti, S = 1/2", "HSE06": -315.0, "DD-PBE0": -287.0, "r²SCAN": -337.0, "PBEsol": -185.0}, {"member": "F_O, S = 1/2", "note": "the PAW file's error in its metal's a is large; never the lowest charge", "HSE06": 9.73, "DD-PBE0": 8.64, "r²SCAN": 6.13, "PBEsol": 5.76}], "agreement": {"margin": 1.0, "all methods": {"on_each_member's_sign": {"agree": 2, "disagree": 0}, "on_each_pair's_order": {"agree": 1, "disagree": 0}}, "DD-PBE0 against HSE06": {"on_each_member's_sign": {"agree": 2, "disagree": 0}, "on_each_pair's_order": {"agree": 1, "disagree": 0}, "mean_difference": 13.5, "mean_absolute_difference_as_percent_of_the_mean_size": 9.0, "mean_absolute_difference_in_changes_between_members_as_percent_of_their_mean_size": 9.0}, "r²SCAN against HSE06": {"on_each_member's_sign": {"agree": 2, "disagree": 0}, "on_each_pair's_order": {"agree": 1, "disagree": 0}, "mean_difference": -12.8, "mean_absolute_difference_as_percent_of_the_mean_size": 7.9, "mean_absolute_difference_in_changes_between_members_as_percent_of_their_mean_size": 5.7}, "PBEsol against HSE06": {"on_each_member's_sign": {"agree": 2, "disagree": 0}, "on_each_pair's_order": {"agree": 1, "disagree": 0}, "mean_difference": 63.0, "mean_absolute_difference_as_percent_of_the_mean_size": 41.3, "mean_absolute_difference_in_changes_between_members_as_percent_of_their_mean_size": 41.3}}}, {"quantity": "the principal hyperfine coupling of ⁴⁷Ti, for the shell and along the axis where it's largest in HSE06, in MHz", "methods_and_checks": ["These are calculated by DFT in VASP, in HSE06, a dielectric-dependent PBE0, r²SCAN and PBEsol, all at HSE06's static structure, with no spin–orbit coupling. Even in the hybrids, a small isotropic part can be off by tens of per cent or more for that reason, as each record's tests on radicals show. Each cell has one k-point. For the same spin density a coupling goes as 1/S. Against measured couplings, HSE06's median error in size was 7% for nuclei other than transition-metal guests' own, which passed our check, and 39% for those, which missed it: d³ and d⁵ ions were too small, and the d⁷ and d⁸ ions of Co, Ni and Cu too large."], "members": [{"member": "Al_Ti, S = 1/2", "HSE06": 3.16, "DD-PBE0": 2.81, "r²SCAN": 4.38, "PBEsol": 2.23}, {"member": "F_O, S = 1/2", "note": "the PAW file's error in its metal's a is large; never the lowest charge", "HSE06": 56.1, "DD-PBE0": 42.5, "r²SCAN": 24.9, "PBEsol": 24.6}], "agreement": {"margin": 1.0, "all methods": {"on_each_member's_sign": {"agree": 2, "disagree": 0}, "on_each_pair's_order": {"agree": 1, "disagree": 0}}, "DD-PBE0 against HSE06": {"on_each_member's_sign": {"agree": 2, "disagree": 0}, "on_each_pair's_order": {"agree": 1, "disagree": 0}, "mean_difference": -6.98, "mean_absolute_difference_as_percent_of_the_mean_size": 23.5, "mean_absolute_difference_in_changes_between_members_as_percent_of_their_mean_size": 25.0}, "r²SCAN against HSE06": {"on_each_member's_sign": {"agree": 2, "disagree": 0}, "on_each_pair's_order": {"agree": 1, "disagree": 0}, "mean_difference": -15.0, "mean_absolute_difference_as_percent_of_the_mean_size": 54.7, "mean_absolute_difference_in_changes_between_members_as_percent_of_their_mean_size": 61.2}, "PBEsol against HSE06": {"on_each_member's_sign": {"agree": 2, "disagree": 0}, "on_each_pair's_order": {"agree": 1, "disagree": 0}, "mean_difference": -16.2, "mean_absolute_difference_as_percent_of_the_mean_size": 54.7, "mean_absolute_difference_in_changes_between_members_as_percent_of_their_mean_size": 57.7}}}]}